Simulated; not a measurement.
{"series": "Reactions with HBr in the gas: protolysis, by its H–Br, at a precursor's Cl", "what_changes": "the precursor, which may be a fragment of one or the product of its earlier exchanges, and may never have been made", "about": "These values are gathered from the members' own records, and the series may have further members that aren't given here. A pair of members is compared in the methods that have both. The methods disagree on it if two put it in opposite orders, each by more than any stated margin, and it's otherwise too close to tell if one is within that margin. Signs are counted likewise. A percentage is null where the mean size is within the margin. Agreement between methods doesn't show that they're right.", "quantities": [{"quantity": "the reaction's enthalpy at 298 K, in kJ/mol", "methods_and_checks": ["Single points in def2-TZVPD in PySCF, on ωB97X-D3(BJ) structures (or in a few cases ωB97X-V's) that the learned potential OrbMol-v2 proposed, with harmonic thermal terms. Each is one reaction of free molecules in the gas, which was listed by rule, and the pair may react faster in another way. Against measurements on small molecules, ωB97M-V missed three of our five marks. Its reaction enthalpies are off by 7 kJ/mol on average (8%) in 27 cases with no transition metal, which passed, and by 20 (24%) in 14 with one, which missed. Its 16 rates of abstraction are off threefold on average, which passed. Its 12 other rates are off twentyfold, and their changes between like cases by 106%, which missed. The worst are its only two of transition metals: Ti(NMe2)4 with NH3 is ten million times too slow, for no known reason, and Fe(CO)4 with H2, which changes spin, 20,000 times too fast. Its 20 activation energies are off by 7 kJ/mol (42%), which missed. In that order CCSD(T), which lacks that Ti case, is off by 6%, 16%, elevenfold, eightfold and 21%. Four more cases have no calculated rate. Nearly all the rates are of silanes and germanes, and none is of Mo, W, Ru, Rh or Ir, nor of an exchange between centres, a silylation, an addition to an oxo or a transfer of O."], "members": [{"member": "Al(CH3)2Cl + HBr → Al(CH3)2Br + HCl", "note": "Its own record has doubts.", "ωB97M-V": 1.4, "PW6B95-D3(BJ)": 1.0, "PBE0-D3(BJ)": -0.4, "r²SCAN-D4": 1.9}, {"member": "AlCl3 + HBr → AlBrCl2 + HCl", "note": "Its own record has doubts.", "ωB97M-V": 1.9, "PW6B95-D3(BJ)": 1.0, "PBE0-D3(BJ)": -0.1, "r²SCAN-D4": 2.4}, {"member": "BCl3 + HBr → BBrCl2 + HCl", "ωB97M-V": 12.4, "PW6B95-D3(BJ)": 11.7, "PBE0-D3(BJ)": 10.8, "r²SCAN-D4": 12.0}, {"member": "CuCl + HBr → CuBr + HCl", "ωB97M-V": -23.8, "PW6B95-D3(BJ)": -25.4, "PBE0-D3(BJ)": -25.5, "r²SCAN-D4": -22.6}, {"member": "GeCl4 + HBr → GeBrCl3 + HCl", "ωB97M-V": -6.0, "PW6B95-D3(BJ)": -7.5, "PBE0-D3(BJ)": -7.9, "r²SCAN-D4": -6.0}, {"member": "HfCl4 + HBr → HfBrCl3 + HCl", "ωB97M-V": 2.5, "PW6B95-D3(BJ)": 0.9, "PBE0-D3(BJ)": 0.5, "r²SCAN-D4": 2.6}, {"member": "InCl3 + HBr → InBrCl2 + HCl", "note": "Its own record has doubts.", "ωB97M-V": -18.3, "PW6B95-D3(BJ)": -19.6, "PBE0-D3(BJ)": -20.0, "r²SCAN-D4": -18.3}, {"member": "MoCl4 + HBr → MoBrCl3 + HCl (MoCl4 as a triplet) (MoBrCl3 as a triplet)", "ωB97M-V": -5.9, "PW6B95-D3(BJ)": -8.4, "PBE0-D3(BJ)": -8.2, "r²SCAN-D4": -6.3}, {"member": "MoCl5 + HBr → MoBrCl4 + HCl", "ωB97M-V": -6.0, "PW6B95-D3(BJ)": -9.3, "PBE0-D3(BJ)": -8.7, "r²SCAN-D4": -5.7}, {"member": "MoO2Cl2 + HBr → MoO2BrCl + HCl", "ωB97M-V": -3.7, "PW6B95-D3(BJ)": -5.6, "PBE0-D3(BJ)": -5.6, "r²SCAN-D4": -3.6}, {"member": "MoOCl4 + HBr → MoOBrCl3 + HCl", "ωB97M-V": -2.7, "PW6B95-D3(BJ)": -5.7, "PBE0-D3(BJ)": -5.4, "r²SCAN-D4": -2.4}, {"member": "NbCl5 + HBr → NbBrCl4 + HCl", "ωB97M-V": 0.7, "PW6B95-D3(BJ)": -2.3, "PBE0-D3(BJ)": -2.1, "r²SCAN-D4": 0.5}, {"member": "NiCl2 + HBr → NiBrCl + HCl (NiCl2 as a triplet) (NiBrCl as a triplet)", "note": "Its own record has doubts.", "ωB97M-V": -12.6, "PW6B95-D3(BJ)": -14.3, "PBE0-D3(BJ)": -14.5, "r²SCAN-D4": -13.8}, {"member": "PtCl2(CO)2 + HBr → PtBrCl(CO)2 + HCl", "ωB97M-V": -20.7, "PW6B95-D3(BJ)": -21.6, "PBE0-D3(BJ)": -21.7, "r²SCAN-D4": -18.6}, {"member": "RhCl(CO)2 + HBr → RhBr(CO)2 + HCl", "ωB97M-V": -17.8, "PW6B95-D3(BJ)": -18.8, "PBE0-D3(BJ)": -19.1, "r²SCAN-D4": -16.3}, {"member": "RhCl3 + HBr → RhBrCl2 + HCl", "note": "Its own record has doubts.", "ωB97M-V": -24.0, "PW6B95-D3(BJ)": -26.3, "PBE0-D3(BJ)": -25.9, "r²SCAN-D4": -23.3}, {"member": "RuCl4 + HBr → RuBrCl3 + HCl", "note": "Its own record has doubts.", "ωB97M-V": -17.7, "PW6B95-D3(BJ)": -20.8, "PBE0-D3(BJ)": -20.5, "r²SCAN-D4": -18.4}, {"member": "ScCl3 + HBr → ScBrCl2 + HCl", "ωB97M-V": 0.0, "PW6B95-D3(BJ)": -1.2, "PBE0-D3(BJ)": -1.7, "r²SCAN-D4": -0.4}, {"member": "ScCp2Cl + HBr → ScCp2Br + HCl (Cp is cyclopentadienyl, C5H5)", "ωB97M-V": -5.6, "PW6B95-D3(BJ)": -6.7, "PBE0-D3(BJ)": -7.2, "r²SCAN-D4": -4.1}, {"member": "SiCl(CH3)3 + HBr → SiBr(CH3)3 + HCl", "ωB97M-V": 4.0, "PW6B95-D3(BJ)": 3.6, "PBE0-D3(BJ)": 2.1, "r²SCAN-D4": 4.6}, {"member": "SiCl4 + HBr → SiBrCl3 + HCl", "ωB97M-V": 7.7, "PW6B95-D3(BJ)": 6.4, "PBE0-D3(BJ)": 5.4, "r²SCAN-D4": 8.0}, {"member": "SiH2Cl2 + HBr → SiH2BrCl + HCl", "ωB97M-V": 5.8, "PW6B95-D3(BJ)": 4.9, "PBE0-D3(BJ)": 3.6, "r²SCAN-D4": 5.8}, {"member": "SiHCl3 + HBr → SiHBrCl2 + HCl", "ωB97M-V": 7.2, "PW6B95-D3(BJ)": 6.1, "PBE0-D3(BJ)": 4.9, "r²SCAN-D4": 7.3}, {"member": "SnCl2 + HBr → SnBrCl + HCl", "note": "Its own record has doubts.", "ωB97M-V": -10.3, "PW6B95-D3(BJ)": -12.5, "PBE0-D3(BJ)": -13.1, "r²SCAN-D4": -11.2}, {"member": "SnCl4 + HBr → SnBrCl3 + HCl", "ωB97M-V": -13.6, "PW6B95-D3(BJ)": -15.2, "PBE0-D3(BJ)": -15.6, "r²SCAN-D4": -13.5}, {"member": "Ta(CH3)3Cl2 + HBr → Ta(CH3)3BrCl + HCl", "ωB97M-V": 5.2, "PW6B95-D3(BJ)": 3.5, "PBE0-D3(BJ)": 3.0, "r²SCAN-D4": 6.1}, {"member": "TaCl5 + HBr → TaBrCl4 + HCl", "ωB97M-V": 3.5, "PW6B95-D3(BJ)": 0.8, "PBE0-D3(BJ)": 0.8, "r²SCAN-D4": 3.4}, {"member": "TiCl4 + HBr → TiBrCl3 + HCl", "ωB97M-V": 1.3, "PW6B95-D3(BJ)": -1.3, "PBE0-D3(BJ)": -1.3, "r²SCAN-D4": 0.1}, {"member": "TiCpCl3 + HBr → TiCpBrCl2 + HCl (Cp is cyclopentadienyl, C5H5)", "ωB97M-V": -1.0, "PW6B95-D3(BJ)": -3.1, "PBE0-D3(BJ)": -3.2, "r²SCAN-D4": -0.8}, {"member": "WCl5 + HBr → WBrCl4 + HCl", "note": "Its own record has doubts.", "ωB97M-V": -3.3, "PW6B95-D3(BJ)": -6.3, "PBE0-D3(BJ)": -5.9, "r²SCAN-D4": -3.3}, {"member": "WCl6 + HBr → WBrCl5 + HCl", "ωB97M-V": 2.9, "PW6B95-D3(BJ)": -1.5, "PBE0-D3(BJ)": -1.1, "r²SCAN-D4": 1.9}, {"member": "WO2Cl2 + HBr → WO2BrCl + HCl", "ωB97M-V": -1.3, "PW6B95-D3(BJ)": -3.1, "PBE0-D3(BJ)": -3.2, "r²SCAN-D4": -1.2}, {"member": "WOCl4 + HBr → WOBrCl3 + HCl", "ωB97M-V": 1.6, "PW6B95-D3(BJ)": -1.0, "PBE0-D3(BJ)": -1.1, "r²SCAN-D4": 1.6}, {"member": "ZrCl4 + HBr → ZrBrCl3 + HCl", "ωB97M-V": 1.8, "PW6B95-D3(BJ)": -0.2, "PBE0-D3(BJ)": -0.4, "r²SCAN-D4": 1.5}], "agreement": {"margin": 4.0, "all methods": {"on_each_member's_sign": {"agree": 16, "disagree": 0, "too_close_to_tell": 18}, "on_each_pair's_order": {"agree": 403, "disagree": 0, "too_close_to_tell": 158}}, "PW6B95-D3(BJ) against ωB97M-V": {"on_each_member's_sign": {"agree": 17, "disagree": 0, "too_close_to_tell": 17}, "on_each_pair's_order": {"agree": 410, "disagree": 0, "too_close_to_tell": 151}, "mean_difference": -1.86, "mean_absolute_difference_as_percent_of_the_mean_size": 24.9, "mean_absolute_difference_in_changes_between_members_as_percent_of_their_mean_size": 9.8}, "PBE0-D3(BJ) against ωB97M-V": {"on_each_member's_sign": {"agree": 16, "disagree": 0, "too_close_to_tell": 18}, "on_each_pair's_order": {"agree": 411, "disagree": 0, "too_close_to_tell": 150}, "mean_difference": -2.17, "mean_absolute_difference_as_percent_of_the_mean_size": 29.1, "mean_absolute_difference_in_changes_between_members_as_percent_of_their_mean_size": 5.6}, "r²SCAN-D4 against ωB97M-V": {"on_each_member's_sign": {"agree": 18, "disagree": 0, "too_close_to_tell": 16}, "on_each_pair's_order": {"agree": 407, "disagree": 0, "too_close_to_tell": 154}, "mean_difference": 0.126, "mean_absolute_difference_as_percent_of_the_mean_size": 7.0, "mean_absolute_difference_in_changes_between_members_as_percent_of_their_mean_size": 7.6}}}, {"quantity": "the enthalpy of the fastest path's highest saddle over the free reactants at 298 K, in kJ/mol", "methods_and_checks": ["Single points in def2-TZVPD in PySCF, on ωB97X-D3(BJ) structures (or in a few cases ωB97X-V's) that the learned potential OrbMol-v2 proposed, with harmonic thermal terms. Each is one reaction of free molecules in the gas, which was listed by rule, and the pair may react faster in another way. Against measurements on small molecules, ωB97M-V missed three of our five marks. Its reaction enthalpies are off by 7 kJ/mol on average (8%) in 27 cases with no transition metal, which passed, and by 20 (24%) in 14 with one, which missed. Its 16 rates of abstraction are off threefold on average, which passed. Its 12 other rates are off twentyfold, and their changes between like cases by 106%, which missed. The worst are its only two of transition metals: Ti(NMe2)4 with NH3 is ten million times too slow, for no known reason, and Fe(CO)4 with H2, which changes spin, 20,000 times too fast. Its 20 activation energies are off by 7 kJ/mol (42%), which missed. In that order CCSD(T), which lacks that Ti case, is off by 6%, 16%, elevenfold, eightfold and 21%. Four more cases have no calculated rate. Nearly all the rates are of silanes and germanes, and none is of Mo, W, Ru, Rh or Ir, nor of an exchange between centres, a silylation, an addition to an oxo or a transfer of O."], "members": [{"member": "Al(CH3)2Cl + HBr → Al(CH3)2Br + HCl", "note": "Its own record has doubts.", "ωB97M-V": -10.6, "PW6B95-D3(BJ)": -17.6, "PBE0-D3(BJ)": -28.5, "r²SCAN-D4": -31.2}, {"member": "AlCl3 + HBr → AlBrCl2 + HCl", "note": "Its own record has doubts.", "ωB97M-V": -9.6, "PW6B95-D3(BJ)": -17.1, "PBE0-D3(BJ)": -28.4, "r²SCAN-D4": -30.2}, {"member": "BCl3 + HBr → BBrCl2 + HCl", "ωB97M-V": 96.3, "PW6B95-D3(BJ)": 91.2, "PBE0-D3(BJ)": 76.2, "r²SCAN-D4": 76.1}, {"member": "GeCl4 + HBr → GeBrCl3 + HCl", "ωB97M-V": 137.0, "PW6B95-D3(BJ)": 126.7, "PBE0-D3(BJ)": 115.9, "r²SCAN-D4": 112.0}, {"member": "HfCl4 + HBr → HfBrCl3 + HCl", "ωB97M-V": 26.2, "PW6B95-D3(BJ)": 20.9, "PBE0-D3(BJ)": 10.9, "r²SCAN-D4": 8.3}, {"member": "InCl3 + HBr → InBrCl2 + HCl", "note": "Its own record has doubts.", "ωB97M-V": -16.0, "PW6B95-D3(BJ)": -19.8, "PBE0-D3(BJ)": -31.4, "r²SCAN-D4": -37.6}, {"member": "MoCl4 + HBr → MoBrCl3 + HCl (MoCl4 as a triplet) (MoBrCl3 as a triplet)", "ωB97M-V": 52.2, "PW6B95-D3(BJ)": 50.3, "PBE0-D3(BJ)": 45.9, "r²SCAN-D4": 48.9}, {"member": "MoCl5 + HBr → MoBrCl4 + HCl", "ωB97M-V": 20.4, "PW6B95-D3(BJ)": 11.2, "PBE0-D3(BJ)": 4.5, "r²SCAN-D4": 2.6}, {"member": "MoO2Cl2 + HBr → MoO2BrCl + HCl", "ωB97M-V": 53.4, "PW6B95-D3(BJ)": 48.8, "PBE0-D3(BJ)": 39.2, "r²SCAN-D4": 37.1}, {"member": "MoOCl4 + HBr → MoOBrCl3 + HCl", "ωB97M-V": 38.7, "PW6B95-D3(BJ)": 32.1, "PBE0-D3(BJ)": 26.2, "r²SCAN-D4": 25.7}, {"member": "NbCl5 + HBr → NbBrCl4 + HCl", "ωB97M-V": 20.9, "PW6B95-D3(BJ)": 15.0, "PBE0-D3(BJ)": 7.9, "r²SCAN-D4": 7.2}, {"member": "NiCl2 + HBr → NiBrCl + HCl (NiCl2 as a triplet) (NiBrCl as a triplet)", "note": "Its own record has doubts.", "ωB97M-V": -23.2, "PW6B95-D3(BJ)": -28.6, "PBE0-D3(BJ)": -39.2, "r²SCAN-D4": -41.2}, {"member": "PtCl2(CO)2 + HBr → PtBrCl(CO)2 + HCl", "ωB97M-V": 60.3, "PW6B95-D3(BJ)": 55.7, "PBE0-D3(BJ)": 44.3, "r²SCAN-D4": 39.0}, {"member": "RhCl3 + HBr → RhBrCl2 + HCl", "note": "Its own record has doubts.", "ωB97M-V": -24.9, "PW6B95-D3(BJ)": -25.8, "PBE0-D3(BJ)": -34.3, "r²SCAN-D4": -34.5}, {"member": "SiCl(CH3)3 + HBr → SiBr(CH3)3 + HCl", "ωB97M-V": 144.7, "PW6B95-D3(BJ)": 139.1, "PBE0-D3(BJ)": 129.7, "r²SCAN-D4": 127.7}, {"member": "SiCl4 + HBr → SiBrCl3 + HCl", "ωB97M-V": 171.9, "PW6B95-D3(BJ)": 162.3, "PBE0-D3(BJ)": 151.9, "r²SCAN-D4": 153.0}, {"member": "SiH2Cl2 + HBr → SiH2BrCl + HCl", "ωB97M-V": 141.8, "PW6B95-D3(BJ)": 135.5, "PBE0-D3(BJ)": 126.3, "r²SCAN-D4": 128.6}, {"member": "SiHCl3 + HBr → SiHBrCl2 + HCl", "ωB97M-V": 155.7, "PW6B95-D3(BJ)": 147.5, "PBE0-D3(BJ)": 136.8, "r²SCAN-D4": 137.3}, {"member": "SnCl2 + HBr → SnBrCl + HCl", "note": "Its own record has doubts.", "ωB97M-V": -11.7, "PW6B95-D3(BJ)": -18.8, "PBE0-D3(BJ)": -30.4, "r²SCAN-D4": -34.7}, {"member": "SnCl4 + HBr → SnBrCl3 + HCl", "ωB97M-V": 72.7, "PW6B95-D3(BJ)": 63.8, "PBE0-D3(BJ)": 52.5, "r²SCAN-D4": 46.5}, {"member": "Ta(CH3)3Cl2 + HBr → Ta(CH3)3BrCl + HCl", "ωB97M-V": 49.7, "PW6B95-D3(BJ)": 45.0, "PBE0-D3(BJ)": 38.0, "r²SCAN-D4": 38.2}, {"member": "TaCl5 + HBr → TaBrCl4 + HCl", "ωB97M-V": 18.2, "PW6B95-D3(BJ)": 12.9, "PBE0-D3(BJ)": 5.1, "r²SCAN-D4": 4.2}, {"member": "TiCl4 + HBr → TiBrCl3 + HCl", "ωB97M-V": 60.4, "PW6B95-D3(BJ)": 50.9, "PBE0-D3(BJ)": 41.4, "r²SCAN-D4": 38.8}, {"member": "TiCpCl3 + HBr → TiCpBrCl2 + HCl (Cp is cyclopentadienyl, C5H5)", "ωB97M-V": 57.0, "PW6B95-D3(BJ)": 46.6, "PBE0-D3(BJ)": 41.6, "r²SCAN-D4": 40.9}, {"member": "WCl5 + HBr → WBrCl4 + HCl", "note": "Its own record has doubts.", "ωB97M-V": 11.6, "PW6B95-D3(BJ)": 4.3, "PBE0-D3(BJ)": -3.5, "r²SCAN-D4": -4.6}, {"member": "WCl6 + HBr → WBrCl5 + HCl", "ωB97M-V": 110.5, "PW6B95-D3(BJ)": 109.5, "PBE0-D3(BJ)": 106.8, "r²SCAN-D4": 114.9}, {"member": "WO2Cl2 + HBr → WO2BrCl + HCl", "ωB97M-V": 54.7, "PW6B95-D3(BJ)": 49.4, "PBE0-D3(BJ)": 39.5, "r²SCAN-D4": 37.2}, {"member": "WOCl4 + HBr → WOBrCl3 + HCl", "ωB97M-V": 40.8, "PW6B95-D3(BJ)": 35.5, "PBE0-D3(BJ)": 28.8, "r²SCAN-D4": 28.3}, {"member": "ZrCl4 + HBr → ZrBrCl3 + HCl", "ωB97M-V": 25.7, "PW6B95-D3(BJ)": 20.5, "PBE0-D3(BJ)": 10.3, "r²SCAN-D4": 7.6}], "agreement": {"margin": 4.0, "all methods": {"on_each_member's_sign": {"agree": 27, "disagree": 1, "too_close_to_tell": 1}, "on_each_pair's_order": {"agree": 363, "disagree": 3, "too_close_to_tell": 40}}, "PW6B95-D3(BJ) against ωB97M-V": {"on_each_member's_sign": {"agree": 29, "disagree": 0}, "on_each_pair's_order": {"agree": 378, "disagree": 0, "too_close_to_tell": 28}, "mean_difference": -6.13, "mean_absolute_difference_as_percent_of_the_mean_size": 10.4, "mean_absolute_difference_in_changes_between_members_as_percent_of_their_mean_size": 4.4}, "PBE0-D3(BJ) against ωB97M-V": {"on_each_member's_sign": {"agree": 28, "disagree": 0, "too_close_to_tell": 1}, "on_each_pair's_order": {"agree": 371, "disagree": 2, "too_close_to_tell": 33}, "mean_difference": -15.2, "mean_absolute_difference_as_percent_of_the_mean_size": 25.7, "mean_absolute_difference_in_changes_between_members_as_percent_of_their_mean_size": 6.8}, "r²SCAN-D4 against ωB97M-V": {"on_each_member's_sign": {"agree": 27, "disagree": 1, "too_close_to_tell": 1}, "on_each_pair's_order": {"agree": 365, "disagree": 3, "too_close_to_tell": 38}, "mean_difference": -16.5, "mean_absolute_difference_as_percent_of_the_mean_size": 28.4, "mean_absolute_difference_in_changes_between_members_as_percent_of_their_mean_size": 10.2}}}]}